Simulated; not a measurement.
{"property": "segregation of a dopant, solute or vacancy to a planar fault", "host": "Zr", "host_structure": "hcp", "fault": "I2 stacking fault on (0 0 0 1)", "guest": "interstitial O", "series": ["Interstitials at the I2 stacking fault on (0 0 0 1) in hcp Zr"], "definition": "A segregation energy is that of the cell with the guest at a site, less that with it at the reference, 12.9 Å from the fault's middle. A negative one means that the fault binds the guest.", "method": "r²SCAN, with plane waves and PAW, in a fixed periodic cell of 120 sites, in which the faults lie 26 Å apart and the guest 11.2 Å from its images. The learned potential PET-MAD, which knows no charge, relaxed 10 starts, in the empty spheres near the fault and far from it. r²SCAN relaxed every atom from 6 starts, among them the potential's lowest forms, keeping each start's symmetry. The plane waves faded out smoothly about a cutoff of 540 eV, with Gaussian smearing of 0.2 eV, and energies are taken to zero width. It was relaxed on 3×3×1 k-points, and its energy is on 6×6×2. The DFT code's search for lower electronic states ran on each final structure, on the coarser mesh, and included magnetic ones. PBEsol and RPBE repeated the main sites as single points on r²SCAN's structures, at 510 and 510 eV. The structures were scaled by 0.986 for PBEsol and 1.007 for RPBE, which brings the pure host to that functional's own volume. There is no spin–orbit coupling, and no vibration or temperature. Neighbours are listed out to 3.89 Å, or to 1.22 times the nearest one's distance if that is more.", "known_errors": "These segregation energies haven't been checked against measurements. Wider or longer cells, or denser k-meshes, moved the energies of ten substitutional solutes in nonmagnetic elemental metals by 0.005 eV (5%) on average, and at most by 0.02. Larger cells weren't tried in compounds. A search with three times the starts and no symmetry changed one of 13 cases drawn at random, none of them an interstitial, by over 0.01 eV. That was Ni in TiN, by 0.06, which can leave its site in several directions. A metal's expansion is an estimate, corrected by the finer mesh's stress and a guessed stiffness, and can differ by 0.05 Å from its relaxed structure's.", "segregation_energy_on_the_lowest_site_found_in_the_fault's_own_layers_eV": {"r2SCAN": -0.042, "PBEsol": -0.02, "RPBE": -0.034}, "agreement": "The methods agree on the sign. They span 0.022, or 69% of their mean size.", "sites": [{"height_ang": 0.0, "segregation_energy_eV": {"r2SCAN": 0.036}, "r2SCAN": {"neighbours_ang": "6 Zr at 2.276", "segregation_on_the_coarser_mesh_eV": 0.021}}, {"height_ang": -0.63, "segregation_energy_eV": {"r2SCAN": 1.028}, "r2SCAN": {"neighbours_ang": "1 Zr at 2.033, 3 Zr at 2.043, 3 Zr at 3.798, 2 Zr at 3.809, 2 Zr at 3.814, 5 Zr at 3.823", "segregation_on_the_coarser_mesh_eV": 1.007}}, {"height_ang": -2.63, "segregation_energy_eV": {"r2SCAN": -0.042, "PBEsol": -0.02, "RPBE": -0.034}, "r2SCAN": {"neighbours_ang": "3 Zr at 2.241, 3 Zr at 2.304", "segregation_on_the_coarser_mesh_eV": -0.058}}, {"height_ang": -3.59, "segregation_energy_eV": {"r2SCAN": 0.686}, "r2SCAN": {"neighbours_ang": "3 Zr at 2.058, 1 Zr at 2.202, 1 Zr at 2.977, 3 Zr at 3.750", "segregation_on_the_coarser_mesh_eV": 0.682}}, {"height_ang": -11.37, "segregation_energy_eV": {"r2SCAN": 0.882}, "r2SCAN": {"neighbours_ang": "3 Zr at 2.061, 1 Zr at 2.222, 1 Zr at 2.892, 3 Zr at 3.731", "segregation_on_the_coarser_mesh_eV": 0.901}}, {"height_ang": -12.91, "role": "the reference", "stands_at_eV": 0.0, "r2SCAN": {"neighbours_ang": "6 Zr at 2.268"}}], "relaxation_volume_at_the_reference_from_the_cell's_pressure_r2SCAN_ang3": 2.9, "clean_fault_r2SCAN": {"energy_mJ_per_m2": 286, "expansion_along_the_normal_ang": 0.04, "volume_for_each_site_ang3": 23.54}, "perfect_crystal_r2SCAN": {"space_group": "P6_3/mmc (194)", "unstrained_cell_to_which_the_indices_refer": {"a_ang": 3.245, "b_ang": 3.245, "c_ang": 5.155, "alpha": 90.0, "beta": 90.0, "gamma": 120.0}, "bulk_modulus_at_fixed_shape_and_sites_GPa": 95}, "structures_r2SCAN": {"about": "The atoms are those nearest the guest, in Å from it, with z along the fault's normal.", "cell_ang": [[9.734, -5.62, 0.0], [0.0, 11.24, 0.0], [-1.622, -0.937, 25.819]], "at_a_height_of_-2.63_ang": ["O 0.000 0.000 0.000", "Zr 1.609 0.929 -1.253", "Zr 0.000 -1.859 -1.252", "Zr -1.610 0.929 -1.252", "Zr -1.616 -0.933 1.352", "Zr 0.000 1.866 1.352", "Zr 1.616 -0.933 1.352", "Zr -3.263 -1.884 -1.269", "Zr 3.263 -1.883 -1.270", "Zr 0.000 3.767 -1.270", "Zr 0.010 0.006 3.985", "Zr 3.271 1.889 1.339", "Zr -0.001 -3.778 1.340", "Zr -3.272 1.888 1.340", "Zr -1.626 -0.939 -3.826", "Zr 0.004 1.884 -3.827", "Zr 1.633 -0.939 -3.827", "Zr -1.614 -2.799 3.922", "Zr -3.231 0.001 3.922", "Zr 1.636 -2.800 3.921", "Zr -1.607 2.817 3.921", "Zr 1.627 2.816 3.921", "Zr 3.252 0.001 3.921", "Zr 3.241 3.751 -1.267", "Zr 4.869 0.931 -1.267", "Zr 1.627 -4.682 -1.268", "Zr -3.242 3.750 -1.268", "Zr -1.620 4.672 1.336", "Zr 3.237 -3.739 1.336", "Zr -3.238 -3.739 1.337"], "at_the_reference": ["O 0.000 0.000 0.000", "Zr -1.612 -0.931 1.296", "Zr 1.612 0.931 -1.296", "Zr 0.000 1.862 1.295", "Zr 1.613 -0.931 1.295", "Zr 0.000 -1.862 -1.295", "Zr -1.613 0.931 -1.295", "Zr 3.253 1.878 1.302", "Zr -3.253 -1.878 -1.302", "Zr 0.000 -3.757 1.302", "Zr 3.253 -1.878 -1.302", "Zr -3.253 1.878 1.302", "Zr 0.000 3.757 -1.302", "Zr 1.628 0.940 3.860", "Zr -1.628 -0.940 -3.860", "Zr -0.002 -1.883 3.861", "Zr 1.632 -0.940 -3.861", "Zr -1.632 0.940 3.861", "Zr 0.002 1.883 -3.861", "Zr 3.245 3.747 -1.298", "Zr 4.868 0.937 -1.298", "Zr -3.245 -3.747 1.298", "Zr -1.623 4.684 1.298", "Zr 1.623 -4.684 -1.298", "Zr 3.245 -3.748 1.298", "Zr -3.245 3.748 -1.298", "Zr -4.868 -0.937 1.298", "Zr 0.002 -3.755 -3.870", "Zr 3.251 -1.879 3.870", "Zr -3.251 1.879 -3.870"]}, "run_times": ["r²SCAN relaxation of the perfect crystal, in the DFT code (2 atoms): 15 s on 8 vCPUs (AMD EPYC).", "r²SCAN relaxation of a fault, with single points of it and of the perfect crystal, in the DFT code (10 atoms): 122 s on 16 vCPUs (AMD EPYC).", "a search of a guest's sites and forms on the learned potential PET-MAD (120 atoms): 28 s on 16 vCPUs (AMD EPYC).", "r²SCAN runs of the wide cell without a guest, in the DFT code, 2 runs (120 atoms): 217 to 317 s each on 16 vCPUs (AMD EPYC 9755).", "r²SCAN relaxation and single point of a guest at one site, in the DFT code, 3 runs (121 atoms): 1,644 to 3,050 s each on 16 vCPUs (AMD EPYC, Intel Xeon 6975P-C, Intel Xeon Platinum 8488C).", "r²SCAN relaxation and single point of a guest at one site, in the DFT code (121 atoms): 61 s on one H100.", "r²SCAN relaxation and single point of a guest at one site, in the DFT code, 2 runs (121 atoms): 1,514 to 1,708 s each on 32 vCPUs (AMD EPYC 9755).", "PBEsol search for the perfect crystal's volume, in the DFT code (2 atoms): 27 s on 8 vCPUs (Intel Xeon).", "PBEsol single points on r²SCAN's structures, in the DFT code, 2 runs (121 atoms): 781 to 1,136 s each on 16 vCPUs (Intel Xeon).", "RPBE search for the perfect crystal's volume, in the DFT code (2 atoms): 25 s on 8 vCPUs (Intel Xeon).", "RPBE single points on r²SCAN's structures, in the DFT code, 2 runs (121 atoms): 899 to 1,827 s each on 16 vCPUs (Intel Xeon, Intel Xeon Platinum 8375C)."]}